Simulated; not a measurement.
{"property": "local vibrational modes of a defect", "host": "wurtzite AlN", "formula": "AlN", "defect": "B on a site of Al paired with a vacancy of N", "symbol": "B_Al–v_N", "charge": "+2", "space_group_of_the_host": "P6_3mc", "series": ["Local modes of B on a site of Al paired with another defect, in wurtzite AlN", "Local modes of B_Al–v_N in wurtzite AlN, by charge", "Local modes of B_Al–v_N(+2) across hosts"], "method": "Every value is calculated by DFT, and not measured, in the plane-wave PAW program VASP 6.6.1, and is in the meta-GGA r²SCAN unless it's under another method's name. The cell has 72 sites, on the lattice of r²SCAN in our DFT code, with one mean-value k-point, a cutoff of 500 eV and the PAW files Al, B_GW and N_GW_new. Its charge has a uniform background, and its forces no correction for that. Each run began with a rough one in PBEsol, from neutral atoms, whose mismatch in charge can set off a BRMIX warning there. The form and spin that it starts from were the lowest at this charge in HSE06, in a search of many sites, shapes and spins in our DFT code, on an earlier build, in which this charge is stable for some Fermi levels. That leaves out states whose carrier spreads into the host's bands. Such a search misses a lower form in about 4% of cases. r²SCAN relaxed that start, and moved the light atom (B#1) by ±0.02 Å along three axes. The other force constants began as the perfect supercell's in r²SCAN, with guessed springs for new bonds. Those that a local mode needs were then calculated, by further moves along it, until at least 95% of it lay along calculated moves. That analysis is by our own code. To compare methods, the screened hybrid HSE06 and the GGAs PBEsol and RPBE were each set to relax the defect in that cell, and to move it there along the highest of those modes, up to three (only the highest of a degenerate set), allowing for a small change in their shape. All keep that one lattice. Each method's own would change its values. There is no dispersion term, spin–orbit coupling, temperature or zero-point expansion of the lattice.", "lab_check": "For modes of heavier atoms, r²SCAN passed a check against 45 measured lines in semiconductors, with none in an oxide. It found no mode for one. Its harmonic values of the rest were 2.0% off on average and 9% at worst, and its changes between defects in one host were 8% off, with the right sign in 269 of the 270 that were over 3%. HSE06 was about 2% off, and PBEsol and RPBE 3 to 4% too low. Over both H and heavier atoms, 45 isotope shifts were 4.6% off. Most of the measured lines were read in abstracts, reviews and tables, and no mode in a gap of the host's bands was among them.", "known_error": "In 95 defects in oxides, nitrides and other crystals with wide gaps, a cell of about twice this size changed local modes by 0.5% on average and 2.6% at most, but for one that relaxed otherwise. A 2×2×2 k-mesh changed those of about 120 defects by 0.2% on average and 3% at most. Harder PAW files at 950 eV changed 115 defects' modes by 0.5% on average and 7% at most. Moving every atom changed three defects' by at most 0.2%. A mode near a band's edge can count as local in one cell and not in another, and one can be missed if it's weakly localised, above all in a gap, or if it lies mostly on a displaced neighbour. Under 1,000 cm⁻¹ HSE06's values, which come from its forces, are now and then rough. ", "definitions": "A local mode here lies outside the perfect crystal's phonon bands (over 1% above their top, or in a gap and 2.5% clear of them), and has at least 30% of its kinetic energy on the light atoms and their neighbours. The defect's other atoms may have modes of their own, which are given apart, and only where they were calculated and lie over 2% above the bands. The point group is that of the atoms within about 3 Å of the defect, to 0.05 Å. Modes that it makes degenerate are given as one, at their mean, since the cell's shape and its k-points can split them, and can lower the point group too. Wavenumbers are harmonic unless they're called anharmonic, and are for each element's commonest isotope. Whether a mode shows in infrared absorption or Raman scattering isn't calculated. A light atom's force constants and own wavenumbers are with every other atom held, along its three principal axes, and aren't lines of a spectrum. Its quartiles are those of the wavenumbers among which its kinetic energy along that axis is shared once all atoms move. Inside the host's bands these are rough, since they rest mostly on the perfect crystal's force constants, and are no sharp lines. A small v is a vacancy.", "notes": ["In the search this charge was stable over less than 0.15 eV of Fermi levels in HSE06, so it may not occur in equilibrium."], "structure_in_r²SCAN": {"shape": "One B lies 0.52 Å from a 4-fold site of Al, with 3 N at 1.53 Å. A 4-fold site of N is empty, 2.41 Å from the B.", "point_group": "Cs", "atoms_Å": {"B#1": "0.000 0.000 0.000", "N#2": "-0.359 1.326 -0.673", "N#3": "0.969 -0.977 -0.672", "N#4": "-0.353 -0.204 1.476"}, "largest_force_left_eV/Å": 0.006}, "electrons_in_r²SCAN": {"net_spin_μB": 1, "least_gap_within_one_spin_at_the_k_point_eV": 2.76, "energies_of_other_net_spins_above_it_unrelaxed_eV": {"3 μB": 5.04}}, "top_of_the_host's_phonon_bands_in_r²SCAN": "898 cm⁻¹, from the force constants of a perfect cell of 160 sites. Those lack the long-range field of the longest longitudinal optical waves, which may lie higher, or in a gap. Without that field a gap among the optical bands can also close, and a mode in it then isn't listed.", "local_modes": [{"r²SCAN_wavenumber_cm⁻¹": 961, "degeneracy": 1, "lies": "7% above the host's phonon bands", "shares_of_its_kinetic_energy": {"B#1": 0.58, "N#2": 0.13, "N#3": 0.09, "N#4": 0.03}, "moves_for_a_longest_of_1": {"B#1": "0.45 -0.88 0.15", "N#2": "-0.16 0.35 -0.15", "N#3": "-0.18 0.29 0.06", "N#4": "-0.08 0.18 -0.06"}, "changes_of_bonds_with_those_moves": {"B#1–N#2": 1.34, "B#1–N#3": -1.11, "B#1–N#4": -0.23}, "direction_of_B#1's_move": "81° from the c axis", "isotopes_in_r²SCAN": [{"change": "¹⁰B in place of ¹¹B at B#1", "wavenumber_cm⁻¹": 989, "shift_cm⁻¹": 28.1}], "by_method_cm⁻¹": {"r²SCAN": 961, "HSE06": 988, "PBEsol": 977, "RPBE": 975}, "methods'_range_as_%_of_their_mean": 2.8}, {"r²SCAN_wavenumber_cm⁻¹": 952, "degeneracy": 1, "lies": "6% above the host's phonon bands", "shares_of_its_kinetic_energy": {"B#1": 0.57, "N#4": 0.12, "N#3": 0.08, "N#2": 0.04}, "moves_for_a_longest_of_1": {"B#1": "0.37 0.02 -0.93", "N#2": "-0.04 -0.08 0.23", "N#3": "-0.15 0.11 0.27", "N#4": "-0.14 -0.04 0.39"}, "changes_of_bonds_with_those_moves": {"B#1–N#2": -0.5, "B#1–N#3": -0.91, "B#1–N#4": 1.39}, "direction_of_B#1's_move": "22° from the c axis", "isotopes_in_r²SCAN": [{"change": "¹⁰B in place of ¹¹B at B#1", "wavenumber_cm⁻¹": 980, "shift_cm⁻¹": 27.6}], "by_method_cm⁻¹": {"r²SCAN": 952, "HSE06": 980, "PBEsol": 968, "RPBE": 965}, "methods'_range_as_%_of_their_mean": 2.8}], "light_atoms_in_r²SCAN": [{"atom": "B#1", "neighbours_Å": {"N#2": 1.53, "N#3": 1.531, "N#4": 1.532}, "principal_axes": [{"axis": "-0.46 0.88 -0.12", "force_constant_eV/Å²": 27.0, "own_wavenumber_cm⁻¹": 816, "quartiles_cm⁻¹": [530, 960, 960]}, {"axis": "0.35 0.06 -0.93", "force_constant_eV/Å²": 26.5, "own_wavenumber_cm⁻¹": 809, "quartiles_cm⁻¹": [520, 950, 950]}, {"axis": "0.81 0.47 0.34", "force_constant_eV/Å²": 17.6, "own_wavenumber_cm⁻¹": 660, "quartiles_cm⁻¹": [520, 720, 770]}]}], "bonds_by_method_Å": {"mean from B#1 to N#2, N#3 and N#4": {"r²SCAN": 1.531, "HSE06": 1.526, "PBEsol": 1.526, "RPBE": 1.528}}, "host_crystal": {"primitive_cell_Å": ["3.1071 0.0000 0.0000", "-1.5536 2.6908 0.0000", "0.0000 0.0000 4.9789"], "supercell_matrices": {"72 sites": [[-3, -1, -1], [3, 1, -1], [0, -3, 1]]}}, "run_times": ["r²SCAN relaxation, force constants and local modes, in VASP, in the small cell (71 atoms): 1,581 s on 16 vCPUs (AMD EPYC).", "HSE06 relaxation and displacements, in VASP, in the small cell (71 atoms): 936 s on 32 vCPUs (AMD EPYC).", "PBEsol relaxation and displacements, in VASP, in the small cell (71 atoms): 496 s on 16 vCPUs (AMD EPYC).", "RPBE relaxation and displacements, in VASP, in the small cell (71 atoms): 530 s on 16 vCPUs (AMD EPYC).", "r²SCAN single point at another spin, in VASP, in the small cell (71 atoms): 87 s on 16 vCPUs (Intel Xeon)."]}